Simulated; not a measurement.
{"series": "Pairs of Mg on a site of Al with a defect on a site of La in rhombohedral LaAlO3, at the charge -2", "what_changes": "the partner", "about": "These values are gathered from the members' own records, and the series may have further members that aren't given here. A pair of members is compared in the methods that have both. The methods disagree on it if two put it in opposite orders, each by more than any stated margin, and it's otherwise too close to tell if one is within that margin. Signs are counted likewise. A percentage is null where the mean size is within the margin. Agreement between methods doesn't show that they're right.", "quantities": [{"quantity": "the relaxation volume with the Fermi level tied to the valence band's edge, in Å³", "methods_and_checks": ["Plane-wave PAW DFT, from supercells' stresses, with each method on its own lattice. Against measurements, and as a share of their mean size, HSE06 missed the volumes of 12 dopants in Si, Ge, GaAs and diamond by 20% on average, the pressure shifts of 16 levels in Si, Ge, GaAs and InP by 19%, and the traceless dipoles of 6 defects in Si and diamond by 26%, with every clear sign right. Most of those levels' shifts are largely the band's own. No other host was checked, and so no oxide or nitride."], "members": [{"member": "Ca on a site of La", "note": "In the search this pair lay above its separated parts at every Fermi level, so it isn't bound, and would last only while they can't move.", "HSE06": 6.2, "DD-r²SCAN": 5.7, "r²SCAN": 5.7}, {"member": "Sr on a site of La", "note": "In the search this pair lay above its separated parts at every Fermi level, so it isn't bound, and would last only while they can't move.", "HSE06": 8.3, "DD-r²SCAN": 7.8, "r²SCAN": 7.9}], "agreement": {"margin": 0.7, "all methods": {"on_each_member's_sign": {"agree": 2, "disagree": 0}, "on_each_pair's_order": {"agree": 1, "disagree": 0}}, "DD-r²SCAN against HSE06": {"on_each_member's_sign": {"agree": 2, "disagree": 0}, "on_each_pair's_order": {"agree": 1, "disagree": 0}, "mean_difference": -0.5, "mean_absolute_difference_as_percent_of_the_mean_size": 6.9, "mean_absolute_difference_in_changes_between_members_as_percent_of_their_mean_size": 0.0}, "r²SCAN against HSE06": {"on_each_member's_sign": {"agree": 2, "disagree": 0}, "on_each_pair's_order": {"agree": 1, "disagree": 0}, "mean_difference": -0.45, "mean_absolute_difference_as_percent_of_the_mean_size": 6.2, "mean_absolute_difference_in_changes_between_members_as_percent_of_their_mean_size": 4.8}}}]}